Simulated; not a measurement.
{"formula": "CaHg4F10", "space_group": "I4/m", "property": "effective masses", "method": {"name": "r²SCAN without spin–orbit coupling or phonons, as the bare bands' conductivity masses, averaged over each edge's carriers at 300 K", "program": "The DFT code and BoltzTraP2 26.3.1", "known_error": "We have no test on bands as narrow as its holes', whose masses depend strongly on the functional, and whose real carriers often hop as small polarons, while in our tests the electrons' masses of 12 semiconductors were 8% off HSE06's."}, "notes": ["A carrier's mass is the harmonic mean over directions.", "The distance to the next band is the least at one k-point, among the states within 0.1 eV of the edge.", "Spin–orbit coupling on its heavy atoms can change the masses markedly.", "The remaining notes are on the crystal's structure and ground state.", "The gap of a halide in r²SCAN is typically 25 to 35% too narrow, by our tests.", "With spin–orbit coupling a gap in r²SCAN is usually too narrow, so it needn't be nearer the real one than the gap without."], "values": {"electron_mass_mₑ": 0.41, "electron_masses_by_direction_mₑ": {"in the ab plane": 0.41, "along c": 0.4}, "electron_density_of_states_mass_mₑ": 0.4, "effective_density_of_conduction_states_at_300_K_per_cm3": 6.3e+18, "conduction_bottom_at": "Γ", "distance_to_the_next_conduction_band_eV": 3.24, "hole_mass_mₑ": 9.8, "hole_masses_by_direction_mₑ": {"in the ab plane": 10, "along c": 8.9}, "hole_density_of_states_mass_mₑ": 13, "effective_density_of_valence_states_at_300_K_per_cm3": 1.2e+21, "valence_top_at": "Γ", "distance_to_the_next_valence_band_eV": 0.0}, "structure": {"cell": {"a": 8.741, "c": 5.529}, "sites": [["Ca", "2a", 0, 0, 0], ["Hg", "8h", 0.2006, 0.3997, 0], ["F", "4d", 0, 0.5, 0.25], ["F", "16i", 0.0988, 0.197, 0.2464]], "relaxed_in": "r²SCAN", "starting_structure": "a guess, made by putting other elements into another crystal's structure, and relaxing or resizing it with learned potentials"}, "ground_state": {"method": "r²SCAN", "program": "dft", "energy_above_hull_meV_per_atom": 0, "magnetic_order": "none"}, "notes_on_the_results": {"notes": ["Two bands meet at the valence top, to within 5 meV."]}, "run_times": {"this_property": ["r²SCAN single point with band energies, 2 runs (15 atoms, 45 k-points): 19 s (bands at 23 k-points) and 20 s (bands at 42 k-points) on 4 vCPUs (Intel Xeon).", "r²SCAN single point with band energies, 4 runs (15 atoms, 45 k-points): from 18 s to 33 s (both of those: bands at 320 k-points) on 16 vCPUs (Intel Xeon), summing to 98 s.", "BoltzTraP2, band interpolation and Boltzmann transport (15 atoms, 12 bands, 491 irreducible k-points): 21 s on 4 vCPUs (AMD EPYC).", "Together these used 30 vCPU-minutes."]}}